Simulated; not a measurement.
{"material": "amorphous Ge₃₅Sb₂₀Te₄₅", "family": "chalcogenide glasses", "design": {"Ge": 35, "As": 0, "Sb": 20, "Si": 0, "Ga": 0, "chalcogens": {"Te": 100}}, "nominal_atomic_percent": {"Ge": 35, "Sb": 20, "Te": 45.0}, "method": "One small cell of this glass, which a learned potential quenched from the melt. r²SCAN-D3 in the DFT code relaxed the atoms without spin, in a cell whose volume the potential had set, and HSE06 was run on the result. A gap lies between a cell's highest filled and lowest empty levels at Γ. The gap without tail states leaves about four orbitals per hundred atoms out of each band. The formation energy is from the elements' crystals, with no correction. The quench is many orders of magnitude faster than any real melt's, and the glass has no hydrogen or pores, so a deposited film may be denser or lighter. This composition may crystallise or unmix when it is really melted. In tests r²SCAN-D3 lowered the potential's resting cells by 20 to 75 meV/atom, so the potential's structures are approximate.", "check_against_measurements": "None of these values has been checked against measurements.", "atoms_in_the_cell": {"Ge": 28, "Sb": 16, "Te": 36}, "shows_crystalline_order": false, "formation_energy_ev_per_atom": 0.06, "r2scan_gap_ev": 0.426, "r2scan_gap_without_tail_states_ev": 0.794, "hse06_gap_ev": 0.559, "hse06_gap_without_tail_states_ev": 1.049, "relaxation": {"converged": true, "steps": 14, "energy_change_ev": -2.34, "largest_force_left_ev_per_angstrom": 0.054}, "structure_from_the_learned_potential": {"cubic_cell_side_angstrom": 13.62, "positions_angstrom": {"Ge": [[3.708, 3.964, 5.357], [6.486, 13.463, 4.681], [4.789, 8.91, 0.291], [10.691, 0.944, 6.125], [2.917, 6.272, 4.865], [12.149, 2.651, 11.435], [10.24, 11.635, 13.262], [6.324, 1.877, 8.318], [5.9, 3.462, 6.366], [9.883, 3.665, 5.695], [8.419, 10.185, 10.775], [5.652, 3.004, 2.127], [8.477, 4.03, 12.238], [5.467, 5.311, 12.667], [0.04, 4.058, 5.854], [0.403, 12.184, 4.476], [5.997, 12.518, 2.317], [8.931, 6.034, 5.971], [3.548, 12.184, 2.032], [12.0, 11.805, 3.052], [0.474, 10.876, 11.033], [3.159, 4.977, 0.054], [1.882, 4.338, 2.175], [5.825, 7.745, 5.145], [5.733, 11.881, 8.695], [11.886, 5.271, 11.522], [11.948, 12.85, 7.78], [3.354, 2.529, 3.266]], "Sb": [[0.794, 10.369, 0.05], [3.188, 10.657, 6.135], [8.863, 9.992, 4.039], [11.51, 9.025, 13.051], [8.694, 8.142, 12.636], [9.649, 10.203, 6.917], [8.608, 0.578, 10.432], [2.832, 7.405, 10.533], [12.147, 9.189, 10.194], [11.692, 4.636, 7.637], [2.738, 0.95, 12.321], [11.566, 1.937, 2.459], [0.17, 0.044, 11.179], [3.533, 11.283, 13.082], [0.467, 5.898, 3.885], [1.984, 0.766, 1.527]], "Te": [[12.014, 6.285, 0.301], [13.183, 1.545, 4.909], [13.068, 10.754, 6.518], [5.87, 10.519, 5.2], [6.26, 3.322, 11.028], [7.354, 2.67, 4.29], [10.042, 1.982, 13.007], [4.414, 7.09, 2.915], [2.156, 3.697, 11.582], [7.901, 13.36, 7.55], [7.227, 10.404, 1.22], [7.411, 5.088, 0.823], [10.879, 7.603, 6.803], [13.59, 3.114, 0.812], [2.757, 10.209, 9.905], [6.741, 5.735, 7.403], [13.518, 6.563, 9.848], [2.184, 7.484, 13.317], [10.861, 4.517, 3.378], [9.446, 6.052, 10.66], [7.515, 9.168, 8.484], [2.173, 10.279, 3.416], [10.553, 11.991, 10.453], [2.133, 3.647, 7.369], [11.429, 9.272, 2.848], [3.199, 7.883, 6.924], [0.625, 0.391, 8.443], [5.745, 7.767, 11.541], [12.581, 12.78, 0.61], [9.818, 13.1, 3.907], [8.175, 7.178, 3.707], [3.851, 0.359, 4.987], [4.171, 0.546, 8.905], [6.358, 0.905, 0.663], [10.763, 2.276, 9.116], [6.553, 12.007, 11.351]]}}, "structure_relaxed_by_dft": {"cubic_cell_side_angstrom": 13.62, "positions_angstrom": {"Ge": [[3.747, 3.784, 5.325], [6.464, 13.396, 4.786], [4.711, 9.166, 0.436], [10.942, 1.006, 5.848], [3.06, 6.149, 4.716], [12.001, 2.596, 11.105], [10.274, 11.467, 0.042], [6.183, 1.782, 8.564], [5.936, 3.267, 6.414], [10.246, 3.602, 5.557], [8.272, 10.166, 10.781], [5.565, 3.026, 2.067], [8.286, 4.146, 12.148], [5.462, 5.536, 13.14], [0.214, 4.166, 5.743], [0.846, 12.451, 4.553], [5.98, 12.588, 2.359], [8.938, 5.743, 5.94], [3.528, 12.148, 2.074], [12.298, 12.021, 3.19], [0.389, 10.845, 10.99], [3.06, 5.234, 0.206], [1.963, 4.153, 2.241], [5.898, 7.58, 5.176], [5.537, 11.739, 8.465], [11.888, 5.279, 11.347], [11.711, 12.844, 7.69], [3.483, 2.217, 3.274]], "Sb": [[0.789, 10.4, 0.035], [3.326, 10.499, 6.091], [9.203, 10.1, 4.478], [11.422, 8.964, 13.215], [8.671, 8.273, 12.768], [10.348, 9.999, 7.25], [8.17, 0.602, 10.378], [2.769, 7.34, 10.54], [11.908, 9.279, 10.295], [11.907, 4.454, 7.513], [2.795, 0.665, 12.348], [11.642, 2.104, 2.12], [0.115, 13.603, 11.11], [3.398, 11.445, 13.109], [0.605, 5.953, 3.746], [1.92, 0.613, 1.73]], "Te": [[12.183, 5.95, 0.242], [13.342, 1.736, 4.635], [13.257, 10.892, 6.428], [5.942, 10.274, 4.968], [5.716, 3.672, 11.3], [7.25, 2.438, 4.209], [10.014, 2.214, 12.927], [4.64, 6.957, 2.81], [2.571, 4.052, 11.503], [7.671, 13.335, 7.575], [7.125, 10.478, 1.076], [7.744, 5.369, 0.798], [11.096, 7.062, 6.678], [0.076, 3.307, 0.534], [2.635, 10.186, 9.869], [6.947, 5.488, 7.57], [13.402, 6.9, 9.792], [1.885, 7.569, 13.199], [10.689, 4.518, 3.12], [9.401, 6.2, 10.742], [7.73, 9.416, 8.297], [2.139, 10.233, 3.414], [10.24, 12.027, 10.914], [2.179, 3.675, 7.366], [11.538, 9.487, 3.044], [3.051, 7.71, 6.814], [0.35, 0.59, 8.391], [5.524, 7.827, 11.746], [12.641, 12.792, 0.593], [9.942, 13.255, 3.752], [8.346, 7.362, 3.908], [3.867, 0.192, 5.34], [3.94, 0.434, 8.994], [6.171, 0.87, 0.571], [10.246, 2.203, 9.092], [6.249, 11.798, 11.111]]}}, "run_times": ["a learned potential's quench at 0.5 K/ps in LAMMPS, 4 melts to a run, 4 runs (400 atoms): 4,884 to 4,921 s each on 4 vCPUs (AMD EPYC).", "a learned potential's quench of 6 small cells in LAMMPS (80 atoms): 160 s on 4 vCPUs (Intel Xeon).", "r²SCAN-D3 relaxation, 6 runs (80 atoms): 143 to 391 s each on 16 vCPUs (AMD EPYC, Intel Xeon).", "r²SCAN-D3 single point, 6 runs (80 atoms): 10 to 21 s each on 16 vCPUs (AMD EPYC, Intel Xeon).", "HSE06 single point, 6 runs (80 atoms): 31 to 45 s each on 16 vCPUs (AMD EPYC, Intel Xeon)."]}